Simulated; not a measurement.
{"material": "R-3c TeO₃(10-11) on P6₃mc AlN(10-10)", "family": "junctions of semiconductors and insulators", "design": {"substrate": "AlN", "film": "TeO3", "fit": 1}, "method": "One abrupt interface between two stoichiometric slabs in vacuum, at 0 K, with the film strained to the substrate. Indices are on the axes of each space group's standard setting. Each crystal was relaxed beforehand in r²SCAN+rVV10 in VASP. The learned potential PET-MAD ranked its faces and endings, and with D3 chose the arrangement, and but for magnetic metals and some other magnets set the film's thinning and inner displacements and each slab's far face, which DFT holds as they are. r²SCAN+rVV10 in our DFT code (PAW, 480 eV, dipole correction) relaxed up to 6 Å on each side of the interface, and the same atoms of each slab alone, for up to three pairs of endings. The values are those of the pair with the highest work of separation less the cost of its two cuts, which is the potential's less what the bare slabs gain in DFT. Band edges are those of the unstrained bulk crystals in HSE06, plus any spin–orbit shift from r²SCAN in VASP, lined up by the atoms' potentials in each slab's middle, and followed to the interface along any field there.", "check_against_measurements": {"summary": "The valence offsets were compared with published measurements on 103 pairs, whatever face was measured, and the conduction offsets on 40, many of them derived from measured gaps. They were 0.91 and 0.93 eV off (root mean square). Half of the valence offsets were within 0.38 eV, but 19 missed by over 1 eV, and the worst by 3.9 eV. Sorted afterwards, those with a face that is said to be made neutral by a partly filled plane, or with a warning of a field, did no better than predicting no change, and those with a gap of over 6 eV were about 1.2 eV off. The work and the dipole are unchecked. About a fifth of the library was added after this comparison: most of its magnets, ordered alloys and semimetals, every crystal of over 24 atoms, and those with Pr, Nd or a noble gas.", "properties": {"valence offset": {"bar": "missed, with a mean error in a change of 0.92 eV, against a bar of 0.35 and 1.76 for predicting no change", "least_change_taken_as_resolved": "0.95 eV"}, "conduction offset": {"bar": "missed, with a mean error in a change of 0.70 eV, against a bar of 0.35 and 1.42 for predicting no change", "least_change_taken_as_resolved": "0.95 eV"}}}, "known_limit": "Our DFT code often warns that a k-mesh, which is shifted off Γ, lacks the crystal's symmetry. For 107 bulk crystals with that warning, the HSE06 gaps were within 0.1 eV of VASP's. Its effect on the slabs is untested.", "warnings": ["Nothing tests how far the two crystals would react in time, or whether this interface could be grown. Other faces, endings or oxygen contents can give very different values."], "caution": "Some of these results are doubtful; see the notes after them.", "substrate": {"formula": "AlN", "space_group": "P6_3mc", "lattice_lengths_A": [3.102, 3.102, 4.972], "face": "(10-10)", "cells_in_the_ending": 1, "outer_planes_before_relaxing": "AlN, AlN at 0.9 Å, AlN at 2.7 Å", "on_the_relaxed_bare_face": "each element's outermost atom lies at a depth of 0.0 Å for N and 0.2 Å for Al", "hse06_gap_eV": 5.64, "r2scan_rvv10_gap_without_spin_orbit_coupling_eV": 4.88, "spin_orbit_coupling_included": false, "bare_ionisation_energy_eV": 6.85, "bare_electron_affinity_eV": 1.21}, "film": {"formula": "TeO3", "space_group": "R-3c", "lattice_lengths_A": [4.883, 4.883, 13.041], "face": "(10-11)", "cells_in_the_ending": 2, "outer_planes_before_relaxing": "O, O₂ at 0.6 Å, Te₂ at 1.0 Å, O₂ at 1.4 Å", "on_the_relaxed_bare_face": "each element's outermost atom lies at a depth of 0.0 Å for O and 1.4 Å for Te", "note": "The lattice lengths are the unstrained crystal's, and the bare levels the strained film's.", "hse06_gap_eV": 3.15, "r2scan_rvv10_gap_without_spin_orbit_coupling_eV": 2.13, "spin_orbit_coupling_included": true, "bare_ionisation_energy_eV": 10.99, "bare_electron_affinity_eV": 7.84}, "fit": "2 cells of TeO₃(10-11) on 3 of AlN(10-10), with [1-210] along [0001], in 46.3 Å² and 156 atoms; the film is strained by +1.8% and +1.8% in the plane and −2.0% along its normal", "values": {"valence_offset_eV": -1.79, "conduction_offset_eV": -4.28, "work_of_separation_J_per_m2": 3.05, "shortest_distance_across_A": 1.53, "interface_dipole_eV": 2.35, "alignment": "staggered (type II), with the lower conduction edge in TeO₃ and the higher valence edge in AlN"}, "standard_errors": {"valence_offset_eV": 0.06, "conduction_offset_eV": 0.06, "interface_dipole_eV": 0.06}, "definitions": {"valence_offset_eV": "The film's valence edge less the substrate's.", "conduction_offset_eV": "The film's conduction edge less the substrate's.", "work_of_separation_J_per_m2": "The energy to part the interface into two relaxed slabs, with the film still strained.", "shortest_distance_across_A": "The shortest distance between an atom of the substrate and one of the film.", "interface_dipole_eV": "How far joining raises the film's levels against the substrate's, from where a common vacuum level puts them.", "standard_errors": "Rough allowances for tied endings, a field in a slab, charge in r²SCAN's bands or a semimetal's gap on the k-mesh. They aren't statistical, and leave out the method's own error."}, "search": ["the learned potential PET-MAD, with D3's dispersion, relaxed 32 placings, and has a work of separation of 3.25 J/m² for this one", "AlN ends, before relaxing and in one cell of its face, in AlN, AlN at 0.9 Å, AlN at 2.7 Å", "TeO₃(10-11) is made neutral by a partly filled outer plane, and ends, before relaxing and in 2 cells of its face, in O, O₂ at 0.6 Å, Te₂ at 1.0 Å, O₂ at 1.4 Å"], "other_endings": [], "bonding": "shortest distance across 1.53 Å (O–N, the film's atom first); contacts within 1.17 times their covalent radii and 0.7 Å of both atoms' shortest: O–N 2.2 per nm² at 1.53 Å, O–Al 8.6 per nm² at 1.77–2.07 Å, Te–N 2.2 per nm² at 2.42 Å", "structure": {"cell_A": [[0.0, 4.972, 0.0], [-9.305, 0.0, 0.0], [0.0, 0.0, 50.4]], "symbols": "Al N Al N Al N Al N Al N Al N Al N Al N Al N Al N Al N Al N Al N Al N Al N Al N Al N Al N Al N Al N Al N Al N Al N Al N Al N Al N Al N Al N Al N Al N Al N Al N Al N Al N Al N Al N Al N Al N Al N Al N Al N Al N O O O Te Te O O O O O O Te Te O O O O O O Te Te O O O O O O Te Te O O O O O O Te Te O O O O O O Te Te O O O O O O Te Te O O O O O O Te Te O O O O O O Te Te O O O", "substrate_atoms": 84, "positions_from_the_learned_potential_A": [[-3.1, 4.84, 7.09], [-3.1, 3.09, 6.9], [-4.65, 2.5, 7.66], [-4.65, 0.6, 7.72], [-4.65, 4.95, 9.57], [-4.65, 3.06, 9.54], [-6.2, 2.49, 10.42], [-6.2, 0.59, 10.42], [-3.1, 4.96, 12.22], [-3.1, 3.07, 12.22], [-4.65, 2.48, 13.11], [-4.65, 0.58, 13.11], [-4.65, 4.96, 14.9], [-4.65, 3.07, 14.9], [-6.2, 2.48, 15.8], [-6.2, 0.58, 15.8], [-3.1, 4.96, 17.59], [-3.1, 3.07, 17.59], [-4.65, 2.48, 18.48], [-4.65, 0.58, 18.48], [-4.67, 0.0, 20.3], [-4.67, 3.07, 20.27], [-6.22, 2.49, 21.21], [-6.19, 0.59, 21.25], [-3.15, 4.97, 22.94], [-3.13, 3.09, 22.91], [-4.69, 2.55, 23.79], [-4.57, 0.67, 23.94], [-0.0, 4.84, 7.09], [-0.0, 3.09, 6.9], [-1.55, 2.5, 7.66], [-1.55, 0.6, 7.72], [-1.55, 4.95, 9.57], [-1.55, 3.06, 9.54], [-3.1, 2.49, 10.42], [-3.1, 0.59, 10.42], [-0.0, 4.96, 12.22], [-0.0, 3.07, 12.22], [-1.55, 2.48, 13.11], [-1.55, 0.58, 13.11], [-1.55, 4.96, 14.9], [-1.55, 3.07, 14.9], [-3.1, 2.48, 15.8], [-3.1, 0.58, 15.8], [-0.0, 4.96, 17.59], [-0.0, 3.07, 17.59], [-1.55, 2.48, 18.48], [-1.55, 0.58, 18.48], [-1.56, 4.96, 20.27], [-1.56, 3.06, 20.26], [-3.11, 2.49, 21.15], [-3.11, 0.6, 21.14], [-9.2, 4.91, 22.83], [-0.02, 3.02, 22.91], [-1.61, 2.6, 23.93], [-1.47, 0.5, 23.59], [-6.21, 4.84, 7.09], [-6.2, 3.09, 6.9], [-7.75, 2.5, 7.66], [-7.76, 0.6, 7.72], [-7.76, 4.95, 9.57], [-7.76, 3.06, 9.54], [-0.0, 2.49, 10.42], [-0.0, 0.59, 10.42], [-6.2, 4.96, 12.22], [-6.2, 3.07, 12.22], [-7.75, 2.48, 13.11], [-7.75, 0.58, 13.11], [-7.75, 4.96, 14.9], [-7.75, 3.07, 14.9], [-9.3, 2.48, 15.8], [-9.3, 0.58, 15.8], [-6.2, 4.96, 17.59], [-6.2, 3.07, 17.59], [-7.75, 2.48, 18.48], [-7.75, 0.58, 18.48], [-7.71, 4.96, 20.28], [-7.74, 3.07, 20.26], [-0.0, 2.46, 21.15], [-9.28, 0.57, 21.08], [-6.21, 0.03, 23.17], [-6.27, 3.11, 23.0], [-7.82, 2.47, 23.9], [-7.82, 0.61, 23.89], [-6.31, 3.6, 43.42], [-3.64, 2.96, 43.5], [-7.46, 4.08, 43.02], [-4.55, 3.86, 42.23], [-9.1, 1.44, 42.19], [-5.39, 0.62, 41.85], [-0.83, 3.01, 41.89], [-2.95, 4.58, 41.33], [-7.56, 2.05, 41.3], [-5.11, 2.98, 40.62], [-0.44, 0.46, 40.71], [-1.53, 3.86, 40.23], [-6.1, 1.36, 40.19], [-2.52, 2.26, 39.85], [-7.13, 4.74, 39.85], [-4.61, 0.65, 39.25], [-9.27, 3.17, 39.31], [-2.12, 4.76, 38.66], [-6.8, 2.27, 38.67], [-3.14, 1.39, 38.21], [-7.8, 3.88, 38.22], [-4.16, 2.98, 37.85], [-8.82, 0.5, 37.85], [-1.63, 2.09, 37.26], [-6.28, 4.58, 37.26], [-3.78, 0.49, 36.65], [-8.43, 2.98, 36.65], [-0.17, 1.39, 36.24], [-4.82, 3.88, 36.24], [-1.2, 4.77, 35.84], [-5.86, 2.28, 35.84], [-3.36, 3.17, 35.23], [-8.02, 0.68, 35.23], [-0.85, 2.28, 34.7], [-5.5, 4.77, 34.7], [-1.83, 3.87, 34.27], [-6.48, 1.39, 34.27], [-2.82, 0.49, 33.85], [-7.47, 2.98, 33.85], [-0.3, 4.58, 33.32], [-4.95, 2.09, 33.32], [-2.45, 2.98, 32.7], [-7.1, 0.49, 32.7], [-8.15, 3.88, 32.3], [-3.49, 1.39, 32.3], [-9.18, 2.28, 31.9], [-4.53, 4.77, 31.9], [-2.04, 0.68, 31.28], [-6.69, 3.17, 31.28], [-8.79, 4.8, 30.69], [-4.14, 2.26, 30.7], [-0.54, 1.41, 30.3], [-5.15, 3.85, 30.35], [-1.51, 3.04, 29.85], [-6.15, 0.51, 29.97], [-8.34, 2.14, 29.21], [-3.73, 4.61, 29.31], [-1.23, 0.57, 28.7], [-5.86, 3.02, 28.7], [-6.77, 1.34, 28.43], [-2.24, 3.91, 28.28], [-7.79, 4.9, 27.72], [-3.29, 2.32, 27.92], [-0.73, 3.47, 27.18], [-5.5, 0.85, 27.07], [-8.12, 3.13, 25.55], [-3.05, 4.78, 26.75], [-8.99, 4.75, 26.05], [-3.81, 1.49, 26.25], [-1.41, 4.46, 24.69], [-4.78, 2.94, 25.52], [-2.18, 2.05, 25.51]], "relaxed_positions_A": [[-3.1, 4.84, 7.09], [-3.1, 3.09, 6.9], [-4.65, 2.5, 7.66], [-4.65, 0.6, 7.72], [-4.65, 4.95, 9.57], [-4.65, 3.06, 9.54], [-6.2, 2.49, 10.42], [-6.2, 0.59, 10.42], [-3.1, 4.96, 12.22], [-3.1, 3.07, 12.22], [-4.65, 2.48, 13.11], [-4.65, 0.58, 13.11], [-4.65, 4.96, 14.9], [-4.65, 3.07, 14.9], [-6.2, 2.48, 15.8], [-6.2, 0.58, 15.8], [-3.1, 4.96, 17.59], [-3.1, 3.07, 17.59], [-4.65, 2.48, 18.48], [-4.65, 0.58, 18.48], [-4.67, 0.0, 20.3], [-4.68, 3.07, 20.28], [-6.22, 2.49, 21.21], [-6.19, 0.59, 21.29], [-3.14, 4.97, 22.95], [-3.14, 3.09, 22.93], [-4.7, 2.56, 23.8], [-4.56, 0.67, 24.02], [-0.0, 4.84, 7.09], [-0.0, 3.09, 6.9], [-1.55, 2.5, 7.66], [-1.55, 0.6, 7.72], [-1.55, 4.95, 9.57], [-1.55, 3.06, 9.54], [-3.1, 2.49, 10.42], [-3.1, 0.59, 10.42], [0.0, 4.96, 12.22], [0.0, 3.07, 12.22], [-1.55, 2.48, 13.11], [-1.55, 0.58, 13.11], [-1.55, 4.96, 14.9], [-1.55, 3.07, 14.9], [-3.1, 2.48, 15.8], [-3.1, 0.58, 15.8], [0.0, 4.96, 17.59], [0.0, 3.07, 17.59], [-1.55, 2.48, 18.48], [-1.55, 0.58, 18.48], [-1.56, 4.96, 20.27], [-1.56, 3.07, 20.26], [-3.11, 2.49, 21.15], [-3.12, 0.6, 21.16], [-9.21, 4.91, 22.82], [-0.02, 3.02, 22.91], [-1.61, 2.56, 23.92], [-1.47, 0.52, 23.58], [-6.21, 4.84, 7.09], [-6.2, 3.09, 6.9], [-7.75, 2.5, 7.66], [-7.76, 0.6, 7.72], [-7.76, 4.95, 9.57], [-7.76, 3.06, 9.54], [-0.0, 2.49, 10.42], [-0.0, 0.59, 10.42], [-6.2, 4.96, 12.22], [-6.2, 3.07, 12.22], [-7.75, 2.48, 13.11], [-7.75, 0.58, 13.11], [-7.75, 4.96, 14.9], [-7.75, 3.07, 14.9], [-9.3, 2.48, 15.8], [-9.3, 0.58, 15.8], [-6.2, 4.96, 17.59], [-6.2, 3.07, 17.59], [-7.75, 2.48, 18.48], [-7.75, 0.58, 18.48], [-7.71, 4.96, 20.27], [-7.74, 3.07, 20.27], [-0.0, 2.46, 21.14], [-9.28, 0.57, 21.08], [-6.22, 0.02, 23.18], [-6.27, 3.1, 23.01], [-7.83, 2.47, 23.9], [-7.84, 0.59, 23.93], [-6.31, 3.57, 43.37], [-3.64, 2.94, 43.46], [-7.46, 4.05, 42.98], [-4.54, 3.83, 42.18], [-9.1, 1.41, 42.14], [-5.39, 0.59, 41.81], [-0.83, 2.98, 41.84], [-2.94, 4.55, 41.29], [-7.55, 2.02, 41.26], [-5.1, 2.95, 40.58], [-0.44, 0.43, 40.66], [-1.52, 3.83, 40.18], [-6.1, 1.33, 40.15], [-2.52, 2.23, 39.81], [-7.13, 4.72, 39.81], [-4.6, 0.63, 39.2], [-9.27, 3.15, 39.26], [-2.12, 4.74, 38.61], [-6.79, 2.24, 38.62], [-3.14, 1.36, 38.16], [-7.8, 3.85, 38.18], [-4.16, 2.95, 37.8], [-8.82, 0.47, 37.81], [-1.62, 2.07, 37.22], [-6.28, 4.55, 37.22], [-3.78, 0.47, 36.6], [-8.43, 2.95, 36.6], [-0.16, 1.36, 36.2], [-4.82, 3.85, 36.2], [-1.2, 4.74, 35.8], [-5.85, 2.25, 35.8], [-3.36, 3.14, 35.18], [-8.01, 0.66, 35.18], [-0.85, 2.25, 34.66], [-5.5, 4.74, 34.66], [-1.83, 3.85, 34.23], [-6.48, 1.36, 34.23], [-2.81, 0.47, 33.8], [-7.46, 2.95, 33.8], [-0.3, 4.55, 33.27], [-4.95, 2.07, 33.27], [-2.45, 2.95, 32.66], [-7.1, 0.47, 32.66], [-8.14, 3.85, 32.26], [-3.49, 1.36, 32.26], [-9.18, 2.25, 31.85], [-4.52, 4.74, 31.85], [-2.03, 0.66, 31.24], [-6.68, 3.14, 31.24], [-8.79, 4.78, 30.69], [-4.15, 2.24, 30.69], [-0.54, 1.39, 30.24], [-5.14, 3.82, 30.3], [-1.51, 2.99, 29.81], [-6.12, 0.47, 29.94], [-8.32, 2.1, 29.22], [-3.71, 4.54, 29.28], [-1.23, 0.51, 28.69], [-5.86, 2.97, 28.69], [-6.77, 1.29, 28.4], [-2.23, 3.85, 28.22], [-7.77, 4.88, 27.73], [-3.3, 2.29, 27.87], [-0.73, 3.45, 27.17], [-5.5, 0.84, 27.07], [-8.13, 3.14, 25.54], [-3.06, 4.76, 26.74], [-8.99, 4.76, 25.96], [-3.82, 1.46, 26.19], [-1.37, 4.46, 24.7], [-4.79, 2.92, 25.53], [-2.19, 2.05, 25.52]], "largest_force_eV_per_A": 0.024}, "notes_on_the_results": {"warnings": ["The slab of AlN carries a field, by which its levels are put 0.12 eV higher at the interface than in its middle. The values are less sure for that.", "The slab of TeO₃ carries a field, by which its levels are put 0.37 eV higher at the interface than in its middle. The values are less sure for that.", "Alone, the slab of TeO₃ has states deep in its gap, as a face that isn't fully reconstructed does. Its bare levels, the dipole and the work may therefore be far from a real surface's, and so may the line-up where the crystals hardly bond.", "The joined cell has next to no gap in r²SCAN, so the offsets depend on how the states there are filled.", "The joined cell has rearranged, moving an atom of O in TeO₃ by 2.0 Å, and another search could end elsewhere.", "The crystals have begun to react or mix, and the values include that. These atoms have lost at least half of their shortest bonds to their own crystal, and are bonded to the other: 1 O of TeO₃ (from Te to Al).", "Alone, the slab of TeO₃ has rearranged, moving an atom of O by 1.9 Å. Its bare levels are that slab's, and the work is measured against it."]}, "run_times": ["structure search with the learned potential PET-MAD and D3 (156 atoms): 511 s on 16 vCPUs (AMD EPYC).", "r²SCAN+rVV10 potentials and edges of a bulk crystal in our DFT code, 2 runs (4 to 8 atoms): 4 to 7 s each on 16 vCPUs (AMD EPYC, Intel Xeon).", "HSE06 band edges of a bulk crystal in our DFT code, 2 runs (4 to 8 atoms): 8 to 11 s each on 16 vCPUs (AMD EPYC, Intel Xeon).", "r²SCAN+rVV10 relaxation of a slab in our DFT code, 3 runs (72 to 156 atoms): 54 to 438 s each on 16 vCPUs (AMD EPYC, Intel Xeon).", "r²SCAN+rVV10 single point of a slab in our DFT code, 3 runs (72 to 156 atoms): 34 to 116 s each on 16 vCPUs (Intel Xeon)."]}